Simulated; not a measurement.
{"formula": "V6InGe", "space_group": "Pm-3", "property": "magnetic ground state among collinear orders", "method": {"name": "r²SCAN", "program": "dft", "known_error": "On metals of V to Ni other than oxides and halides in our tests, it told rightly whether a magnet has a net moment or is an antiferromagnet in 82 of 96, made strong magnets' net moments 14% too large on average, and gave moments to 13 of 22 that have no magnetic order. Its competing phases and elements may have used any of our builds. Put on one zero, their energies agreed within 0.13 meV per atom in nine of ten, but about one magnetic run in fifty ended in another state."}, "notes": ["The moments are spins alone, and a site's is that within a sphere whose radius is about 0.4 of its atom's shortest bond.", "Plain r²SCAN's moments in the antiferromagnetic metals that we tested were about right where the measured ones are large, but 1 to 2 μB too high where those are about 2 μB or less. Plain r²SCAN also gives moments, small or large, to many metals that have no magnetic order."], "caution": "Some of these results are doubtful; see the notes after them.", "structure": {"cell": {"a": 4.916}, "sites": [["V", "6f", 0.258, 0, 0.5], ["In", "1a", 0, 0, 0], ["Ge", "1b", 0.5, 0.5, 0.5]], "relaxed_in": "r²SCAN", "starting_structure": "a guess, made by putting other elements into another crystal's structure, and relaxing or resizing it with learned potentials"}, "values": {"magnetic_order": "antiferromagnetic", "kind_of_order_is_decided_in_this_method": true, "net_moment_μB_per_formula_unit": 0.0, "site_moments_μB": {"V": [1.32, -1.32]}, "list_of_orders": [{"order": "the ground state's order (spins opposed in all of the V–V pairs at 2.38 Å and all at 2.54 Å)", "energy_meV_per_magnetic_atom": -53}, {"order": "spins opposed in 2/3 of the V–V pairs at 2.38 Å and 2/3 at 2.54 Å (0.9 to 1.2 μB on V)", "energy_meV_per_magnetic_atom": -38}, {"order": "spins opposed in all of the V–V pairs at 2.38 Å and none at 2.54 Å (0.7 μB on V)", "energy_meV_per_magnetic_atom": -6.6}, {"order": "parallel spins (0.3 μB on V)", "energy_meV_per_magnetic_atom": 0}]}, "ground_state": {"method": "r²SCAN", "program": "dft", "energy_above_hull_meV_per_atom": 67}, "notes_on_the_results": {"notes": ["By their coarse meshes of k-points, the list's energies can be several meV off.", "Spins are opposed in all of the V–V pairs at 2.38 Å and in all at 2.54 Å. The spins form alternating (111) layers, 1.5 Å apart.", "This is the lowest state found from 18 collinear starts. The list's distances and energies, per V, are from rougher runs with fewer k-points, on one structure close to the final one. With the two compared states relaxed and with the full k-points, this state lies 39 meV per V below parallel spins. The list leaves out further states, from +3.1 up.", "In its magnetic order, a distortion strains the crystal by up to 0.5% and shifts atoms by up to 0.05 Å, which is averaged out in the structure that is given."]}}